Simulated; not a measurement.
{"formula": "Y3Rh9Sn3Ge2", "space_group": "P-62m", "property": "Bader charges", "method": {"name": "r²SCAN, with Bader's analysis of the density", "program": "our DFT code", "known_error": "In our tests on over 100 crystals, our DFT code's and VASP's mean charges of an element differed by 0.01 e in the median, and by about 0.3 e at most, in perchlorates, where our DFT code's match a calculation with all the electrons."}, "notes": ["A Bader charge is not an oxidation state: in a salt it's usually smaller, and in an alloy it also counts how the atoms share the space.", "Our own script averages the atoms' charges, and gives any maximum of the density on a bond between two like atoms of a non-metal or metalloid to those atoms.", "Electrons between the atoms, as in an electride, count as an atom's unless the density has a maximum there.", "The values leave out spin–orbit coupling."], "structure": {"cell": {"a": 9.744, "c": 3.557}, "sites": [["Y", "3f", 0.3972, 0, 0], ["Rh", "3g", 0.163, 0, 0.5], ["Rh", "6k", 0.181, 0.7033, 0.5], ["Sn", "3f", 0.7611, 0, 0], ["Ge", "2c", "1/3", "2/3", 0]], "relaxed_in": "r²SCAN", "starting_structure": "a guess, made by putting other elements into another crystal's structure, and relaxing or resizing it with learned potentials"}, "values": {"mean_charges_e": {"Y": 1.75, "Rh": -0.77, "Sn": 0.49, "Ge": 0.11}, "mean_basin_volumes_Å3": {"Y": 14.2, "Rh": 19.0, "Sn": 17.3, "Ge": 13.5}}, "ground_state": {"method": "r²SCAN", "program": "our DFT code", "energy_above_hull_meV_per_atom": 0, "magnetic_order": "none"}, "run_times": {"this_property": ["Our DFT code, r²SCAN single point with Bader charges (17 atoms, 350 k-points): 61 s on 4 vCPUs (AMD EPYC)."]}}